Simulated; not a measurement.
{"series": "Thermal ALD on RhAl(110) from RhCp(CO)2", "what_changes": "the co-reactant", "about": "These values are gathered from the members' own records, and the series may have further members that aren't given here. A pair of members is compared in the methods that have both. The methods disagree on it if two put it in opposite orders, each by more than any stated margin, and it's otherwise too close to tell if one is within that margin. Signs are counted likewise. A percentage is null where the mean size is within the margin. Agreement between methods doesn't show that they're right.", "quantities": [{"quantity": "the lowest temperature at which the film grows, limited or not, in K", "methods_and_checks": ["Our own mean-field simulations of thermal ALD on one face of the film, every 25 °C from 50 to 650 °C, with rate constants from plane-wave DFT: rev-vdW-DF2's structures and vibrations, and each functional's single points. The model has only the film's own surface and buries free carbon only where a quantity says so, so it can miss the decomposition that ends a real window. It assumes that by-products never return, so that an uphill cycle can run, that a dose of Si or B limits itself, and that just one layer of a compound film can react in a cycle, and mixes freely. It also assumes that H and a co-reactant's own species don't crowd the precursor's, though in DFT's layers they do. Many windows rest on that, so a note gives rev-vdW-DF2's value with shared crowding where it differs. Each cycle has its own list of steps, whose choice can change a carbon-bearing precursor's growth hundreds of times, and decide whether there is any. A full layer can jam, since a step's products need their whole size in it, which can give a false lack of growth. Growth can be very sensitive to those sizes: making one residue 7% smaller cut one cycle's a hundredfold, and giving fragments that differ only in H their own sizes, in place of one, moved some onsets by over 200 K, in several functionals alike. Growth counts as the film's where it's near its composition, the precursor doesn't go on depositing with its residues, and no one foreign solid stays favoured, with over one atom a nm² of its foreign elements on the face, through all the doses (in unlimited growth, the precursor's) of the last cycle, or of most of the last ones where they swing. One usually is after some dose, so a real film may be impure. Growth doesn't count as self-limited where a longer dose of the precursor, or of a co-reactant with Al or Zn, was found to raise the deposit steeply, to several layers. All four functionals put every checked deposition from a halide, a carbonyl or RuO4 too far uphill, by about half of its enthalpy's mean size, so a lack of growth, or etching, may be false even where they agree. This model missed our pass mark against published processes (70% of each outcome right, and temperatures within 50 K, better than guessing their median and 75% in order). So did an earlier version, whose cases guided its changes. It ran at its own doses, on flat faces, and is fitted to no case, but wasn't built blind to any. Growth counted, self-limited or not, at any temperature that the paper tried, unless one foreign solid stayed favoured. The figures are rev-vdW-DF2's. Its new cases are too few for a pass. Of 6 processes that grew the metal, it grew it in 3, but all of those are just old cases with one more dose. In 6 that grew an oxide or a nitride, it grew no metal, but nothing else either. For 7 precursors, its temperatures of decomposition were a mean 219 K from the published ones (42% of the absolute temperature; +162 K with its sign), or 120 K (23%; +40 K) if their carbon can become graphite, against 85 K for guessing their median. Many of the published ones are only upper bounds, and one is disputed. On the old cases, which are no test of the changes, it grew the metal in 19 of the 24 that did (RPBE in 4, and rev-vdW-DF2 in 2 if every adsorbate crowds every other), and wrongly in 3 of the 11 that didn't. It was off by 78 K (16%; +58 K) in 18 lowest reported temperatures of growth, against 47 K for guessing, and by 267 K (50%; +255 K) in 8 of decomposition, or 126 K (24%; +37 K) with graphite, against 86 K. Temperatures outside 50 to 650 °C count as those ends, and without graphite 9 of the 15 precursors didn't decompose below 650 °C. Most of the processes that grew the metal burn the ligands of Ru, Rh or Ir, and none confirms the model's growth from a chloride, or of a silicide or an aluminide. The model also missed our pass mark on published processes for Co, Cu, Ni, Pt, W and four nitrides, with no silicide or aluminide among them. They were listed beforehand, but the model was then changed after runs on closely related cycles, and a few weren't calculated. In rev-vdW-DF2 it grew the metal in 13 of 15 that did (7 if every adsorbate crowds every other, and 4 in RPBE), though two of those were only a Cu precursor's own decomposition. The count stayed at 13 until more of nitrogen's steps were added, which made it 14, but that came after these results had been seen, so the gain is no test. It grew the metal in just 2 of 12 more that had been set aside as poorer tests. It grew a conducting nitride in 2 of 10 that did, and only from 450 °C. Of 28 that gave an oxide, another nitride or nothing, it wrongly grew the conductor in 11 (4 with that crowding), and nothing in 14. With O₂ or O₃ as the only co-reactant, all 12 processes of Co, Cu, Ni and W really gave oxides, but it gave the metal in 7. It was off by a mean 122 K (23% of the absolute temperature; +89 K with its sign) in 11 lowest reported temperatures of growth, most of all on the nitrides, against 79 K for guessing their median. In 11 temperatures of decomposition, many only bounds and none on Cu or Ni, it was off by 264 K (51%; +264 K), or 135 K (26%; +84 K) with graphite, against 66 K. Those figures count as 650 °C the 2 that didn't grow below that, and the 7 that didn't decompose (1 with graphite)."], "members": [{"member": "Al(C2H5)3", "note": "None up to 923 K in rev-vdW-DF2, r²SCAN+rVV10, optB88-vdW and RPBE. The precursor's carbon has no sink in the model's main runs, so any that stays shuts the face, and limits the growth by assumption. A lack of deposition by the precursor alone, or a window's upper end, is therefore no sign that it's stable. In the other limit, if its carbon can also become graphite with no barrier, which may be too easy, the precursor alone first goes on depositing at 475 °C in rev-vdW-DF2."}, {"member": "Al(CH3)2Cl and then H2", "note": "With shared crowding, 573 K. The cycles already deposit from 348 K in rev-vdW-DF2 (solid Al2O3), 398 K in r²SCAN+rVV10 (solid Al2O3), 348 K in optB88-vdW (solid Al2O3) and 498 K in RPBE (solid C), and only the favouring of that solid keeps this from counting. How much of it would form wasn't calculated. The model keeps such atoms on top, for another dose to remove, so a real film may be less pure, or that solid. The precursor's carbon has no sink in the model's main runs, so any that stays shuts the face, and limits the growth by assumption. A lack of deposition by the precursor alone, or a window's upper end, is therefore no sign that it's stable. In the other limit, if its carbon can also become graphite with no barrier, which may be too easy, the precursor alone first goes on depositing at 475 °C in rev-vdW-DF2. Such swings need the model's uniform layer, and may not be real.", "rev-vdW-DF2": 398.0, "r²SCAN+rVV10": 423.0, "optB88-vdW": 448.0, "RPBE": 673.0}, {"member": "Al(CH3)3", "note": "None up to 923 K in rev-vdW-DF2, r²SCAN+rVV10, optB88-vdW and RPBE. The precursor's carbon has no sink in the model's main runs, so any that stays shuts the face, and limits the growth by assumption. A lack of deposition by the precursor alone, or a window's upper end, is therefore no sign that it's stable. In the other limit, if its carbon can also become graphite with no barrier, which may be too easy, the precursor alone first goes on depositing at 475 °C in rev-vdW-DF2."}, {"member": "Al(CH3)3 and then H2", "note": "With shared crowding, none. The cycles already deposit from 498 K in rev-vdW-DF2 (solid C), 498 K in r²SCAN+rVV10 (solid C) and 623 K in RPBE (solid C), and only the favouring of that solid keeps this from counting. How much of it would form wasn't calculated. The precursor's carbon has no sink in the model's main runs, so any that stays shuts the face, and limits the growth by assumption. A lack of deposition by the precursor alone, or a window's upper end, is therefore no sign that it's stable. In the other limit, if its carbon can also become graphite with no barrier, which may be too easy, the precursor alone first goes on depositing at 475 °C in rev-vdW-DF2. At 350 to 400 °C in optB88-vdW the cycles don't settle, but swing, and their mean is given. Such swings need the model's uniform layer, and may not be real. In rev-vdW-DF2 at 325 to 400 °C a dose converts or removes nearly all of the main solid in the one layer within reach, so with a deeper reach it might go on.", "rev-vdW-DF2": 748.0, "r²SCAN+rVV10": 548.0, "optB88-vdW": 448.0, "RPBE": 698.0}, {"member": "Al(CH3CH(CH2)CH3)3", "note": "None up to 923 K in rev-vdW-DF2, r²SCAN+rVV10, optB88-vdW and RPBE. The cycles already deposit from 348 K in optB88-vdW (solid Al2O3), and only the favouring of that solid keeps this from counting. How much of it would form wasn't calculated. The precursor's carbon has no sink in the model's main runs, so any that stays shuts the face, and limits the growth by assumption. A lack of deposition by the precursor alone, or a window's upper end, is therefore no sign that it's stable. In the other limit, if its carbon can also become graphite with no barrier, which may be too easy, the precursor alone first goes on depositing at 475 °C in rev-vdW-DF2. At 50 °C in optB88-vdW the cycles don't settle, but swing, and their mean is given. Such swings need the model's uniform layer, and may not be real."}, {"member": "Al(N(CH3)2)3 and then H2", "note": "None up to 923 K in RPBE. With shared crowding, none. The cycles already deposit from 573 K in RPBE (solid C), and only the favouring of that solid keeps this from counting. How much of it would form wasn't calculated. The model keeps such atoms on top, for another dose to remove, so a real film may be less pure, or that solid. The precursor's carbon has no sink in the model's main runs, so any that stays shuts the face, and limits the growth by assumption. A lack of deposition by the precursor alone, or a window's upper end, is therefore no sign that it's stable. In the other limit, if its carbon can also become graphite with no barrier, which may be too easy, the precursor alone first goes on depositing at 475 °C in rev-vdW-DF2. Such swings need the model's uniform layer, and may not be real. In rev-vdW-DF2 at 375 to 400 °C a dose converts or removes nearly all of the main solid in the one layer within reach, so with a deeper reach it might go on.", "rev-vdW-DF2": 348.0, "r²SCAN+rVV10": 373.0, "optB88-vdW": 448.0}, {"member": "AlCl3 and then H2", "note": "None up to 923 K in rev-vdW-DF2, r²SCAN+rVV10 and optB88-vdW. The precursor's carbon has no sink in the model's main runs, so any that stays shuts the face, and limits the growth by assumption. A lack of deposition by the precursor alone, or a window's upper end, is therefore no sign that it's stable. In the other limit, if its carbon can also become graphite with no barrier, which may be too easy, the precursor alone first goes on depositing at 475 °C in rev-vdW-DF2.", "RPBE": 498.0}, {"member": "AlH(CH3)2", "note": "None up to 923 K in rev-vdW-DF2, r²SCAN+rVV10, optB88-vdW and RPBE. The precursor's carbon has no sink in the model's main runs, so any that stays shuts the face, and limits the growth by assumption. A lack of deposition by the precursor alone, or a window's upper end, is therefore no sign that it's stable. In the other limit, if its carbon can also become graphite with no barrier, which may be too easy, the precursor alone first goes on depositing at 475 °C in rev-vdW-DF2."}, {"member": "AlH3(N(CH3)3)", "note": "None up to 923 K in r²SCAN+rVV10, optB88-vdW and RPBE. Perhaps lower in rev-vdW-DF2. With shared crowding, none. The cycles already deposit from 398 K in r²SCAN+rVV10 (solid Al2O3) and 323 K in optB88-vdW (solid Al2O3), and only the favouring of that solid keeps this from counting. How much of it would form wasn't calculated. The precursor's carbon has no sink in the model's main runs, so any that stays shuts the face, and limits the growth by assumption. A lack of deposition by the precursor alone, or a window's upper end, is therefore no sign that it's stable. In the other limit, if its carbon can also become graphite with no barrier, which may be too easy, the precursor alone first goes on depositing at 475 °C in rev-vdW-DF2.", "rev-vdW-DF2": 323.0}, {"member": "AlI3 and then H2", "note": "With shared crowding, 598 K. The model keeps such atoms on top, for another dose to remove, so a real film may be less pure, or that solid. The precursor's carbon has no sink in the model's main runs, so any that stays shuts the face, and limits the growth by assumption. A lack of deposition by the precursor alone, or a window's upper end, is therefore no sign that it's stable. In the other limit, if its carbon can also become graphite with no barrier, which may be too easy, the precursor alone first goes on depositing at 475 °C in rev-vdW-DF2.", "rev-vdW-DF2": 423.0, "r²SCAN+rVV10": 498.0, "optB88-vdW": 448.0, "RPBE": 498.0}], "agreement": {"all methods but RPBE": {"on_each_member's_sign": {"agree": 4, "disagree": 0}, "on_each_pair's_order": {"agree": 0, "disagree": 0, "too_close_to_tell": 6}}, "all methods": {"on_each_member's_sign": {"agree": 4, "disagree": 0}, "on_each_pair's_order": {"agree": 0, "disagree": 1, "too_close_to_tell": 5}}, "r²SCAN+rVV10 against rev-vdW-DF2": {"on_each_member's_sign": {"agree": 4, "disagree": 0}, "on_each_pair's_order": {"agree": 5, "disagree": 0, "too_close_to_tell": 1}, "mean_difference": -18.8, "mean_absolute_difference_as_percent_of_the_mean_size": 17.0, "mean_absolute_difference_in_changes_between_members_as_percent_of_their_mean_size": 67.3}, "optB88-vdW against rev-vdW-DF2": {"on_each_member's_sign": {"agree": 4, "disagree": 0}, "on_each_pair's_order": {"agree": 0, "disagree": 0, "too_close_to_tell": 6}, "mean_difference": -31.2, "mean_absolute_difference_as_percent_of_the_mean_size": 24.8}, "RPBE against rev-vdW-DF2": {"on_each_member's_sign": {"agree": 3, "disagree": 0}, "on_each_pair's_order": {"agree": 1, "disagree": 0, "too_close_to_tell": 2}, "mean_absolute_difference_as_percent_of_the_mean_size": 25.5, "mean_absolute_difference_in_changes_between_members_as_percent_of_their_mean_size": 92.9}}}, {"quantity": "the width of the film's window of self-limited growth up to 400 °C, in K (25 for each temperature in it)", "methods_and_checks": ["Our own mean-field simulations of thermal ALD on one face of the film, every 25 °C from 50 to 650 °C, with rate constants from plane-wave DFT: rev-vdW-DF2's structures and vibrations, and each functional's single points. The model has only the film's own surface and buries free carbon only where a quantity says so, so it can miss the decomposition that ends a real window. It assumes that by-products never return, so that an uphill cycle can run, that a dose of Si or B limits itself, and that just one layer of a compound film can react in a cycle, and mixes freely. It also assumes that H and a co-reactant's own species don't crowd the precursor's, though in DFT's layers they do. Many windows rest on that, so a note gives rev-vdW-DF2's value with shared crowding where it differs. Each cycle has its own list of steps, whose choice can change a carbon-bearing precursor's growth hundreds of times, and decide whether there is any. A full layer can jam, since a step's products need their whole size in it, which can give a false lack of growth. Growth can be very sensitive to those sizes: making one residue 7% smaller cut one cycle's a hundredfold, and giving fragments that differ only in H their own sizes, in place of one, moved some onsets by over 200 K, in several functionals alike. Growth counts as the film's where it's near its composition, the precursor doesn't go on depositing with its residues, and no one foreign solid stays favoured, with over one atom a nm² of its foreign elements on the face, through all the doses (in unlimited growth, the precursor's) of the last cycle, or of most of the last ones where they swing. One usually is after some dose, so a real film may be impure. Growth doesn't count as self-limited where a longer dose of the precursor, or of a co-reactant with Al or Zn, was found to raise the deposit steeply, to several layers. All four functionals put every checked deposition from a halide, a carbonyl or RuO4 too far uphill, by about half of its enthalpy's mean size, so a lack of growth, or etching, may be false even where they agree. This model missed our pass mark against published processes (70% of each outcome right, and temperatures within 50 K, better than guessing their median and 75% in order). So did an earlier version, whose cases guided its changes. It ran at its own doses, on flat faces, and is fitted to no case, but wasn't built blind to any. Growth counted, self-limited or not, at any temperature that the paper tried, unless one foreign solid stayed favoured. The figures are rev-vdW-DF2's. Its new cases are too few for a pass. Of 6 processes that grew the metal, it grew it in 3, but all of those are just old cases with one more dose. In 6 that grew an oxide or a nitride, it grew no metal, but nothing else either. For 7 precursors, its temperatures of decomposition were a mean 219 K from the published ones (42% of the absolute temperature; +162 K with its sign), or 120 K (23%; +40 K) if their carbon can become graphite, against 85 K for guessing their median. Many of the published ones are only upper bounds, and one is disputed. On the old cases, which are no test of the changes, it grew the metal in 19 of the 24 that did (RPBE in 4, and rev-vdW-DF2 in 2 if every adsorbate crowds every other), and wrongly in 3 of the 11 that didn't. It was off by 78 K (16%; +58 K) in 18 lowest reported temperatures of growth, against 47 K for guessing, and by 267 K (50%; +255 K) in 8 of decomposition, or 126 K (24%; +37 K) with graphite, against 86 K. Temperatures outside 50 to 650 °C count as those ends, and without graphite 9 of the 15 precursors didn't decompose below 650 °C. Most of the processes that grew the metal burn the ligands of Ru, Rh or Ir, and none confirms the model's growth from a chloride, or of a silicide or an aluminide. The model also missed our pass mark on published processes for Co, Cu, Ni, Pt, W and four nitrides, with no silicide or aluminide among them. They were listed beforehand, but the model was then changed after runs on closely related cycles, and a few weren't calculated. In rev-vdW-DF2 it grew the metal in 13 of 15 that did (7 if every adsorbate crowds every other, and 4 in RPBE), though two of those were only a Cu precursor's own decomposition. The count stayed at 13 until more of nitrogen's steps were added, which made it 14, but that came after these results had been seen, so the gain is no test. It grew the metal in just 2 of 12 more that had been set aside as poorer tests. It grew a conducting nitride in 2 of 10 that did, and only from 450 °C. Of 28 that gave an oxide, another nitride or nothing, it wrongly grew the conductor in 11 (4 with that crowding), and nothing in 14. With O₂ or O₃ as the only co-reactant, all 12 processes of Co, Cu, Ni and W really gave oxides, but it gave the metal in 7. It was off by a mean 122 K (23% of the absolute temperature; +89 K with its sign) in 11 lowest reported temperatures of growth, most of all on the nitrides, against 79 K for guessing their median. In 11 temperatures of decomposition, many only bounds and none on Cu or Ni, it was off by 264 K (51%; +264 K), or 135 K (26%; +84 K) with graphite, against 66 K. Those figures count as 650 °C the 2 that didn't grow below that, and the 7 that didn't decompose (1 with graphite)."], "members": [{"member": "Al(C2H5)3", "note": "The precursor's carbon has no sink in the model's main runs, so any that stays shuts the face, and limits the growth by assumption. A lack of deposition by the precursor alone, or a window's upper end, is therefore no sign that it's stable. In the other limit, if its carbon can also become graphite with no barrier, which may be too easy, the precursor alone first goes on depositing at 475 °C in rev-vdW-DF2.", "rev-vdW-DF2": 0.0, "r²SCAN+rVV10": 0.0, "optB88-vdW": 0.0, "RPBE": 0.0}, {"member": "Al(CH3)2Cl and then H2", "note": "With shared crowding, 50 K. The model keeps such atoms on top, for another dose to remove, so a real film may be less pure, or that solid. The precursor's carbon has no sink in the model's main runs, so any that stays shuts the face, and limits the growth by assumption. A lack of deposition by the precursor alone, or a window's upper end, is therefore no sign that it's stable. In the other limit, if its carbon can also become graphite with no barrier, which may be too easy, the precursor alone first goes on depositing at 475 °C in rev-vdW-DF2. Such swings need the model's uniform layer, and may not be real.", "rev-vdW-DF2": 300.0}, {"member": "Al(CH3)3", "note": "The precursor's carbon has no sink in the model's main runs, so any that stays shuts the face, and limits the growth by assumption. A lack of deposition by the precursor alone, or a window's upper end, is therefore no sign that it's stable. In the other limit, if its carbon can also become graphite with no barrier, which may be too easy, the precursor alone first goes on depositing at 475 °C in rev-vdW-DF2.", "rev-vdW-DF2": 0.0, "r²SCAN+rVV10": 0.0, "optB88-vdW": 0.0, "RPBE": 0.0}, {"member": "Al(CH3)3 and then H2", "note": "The precursor's carbon has no sink in the model's main runs, so any that stays shuts the face, and limits the growth by assumption. A lack of deposition by the precursor alone, or a window's upper end, is therefore no sign that it's stable. In the other limit, if its carbon can also become graphite with no barrier, which may be too easy, the precursor alone first goes on depositing at 475 °C in rev-vdW-DF2. At 350 to 400 °C in optB88-vdW the cycles don't settle, but swing, and their mean is given. Such swings need the model's uniform layer, and may not be real. In rev-vdW-DF2 at 325 to 400 °C a dose converts or removes nearly all of the main solid in the one layer within reach, so with a deeper reach it might go on.", "rev-vdW-DF2": 0.0, "RPBE": 0.0}, {"member": "Al(CH3CH(CH2)CH3)3", "note": "The precursor's carbon has no sink in the model's main runs, so any that stays shuts the face, and limits the growth by assumption. A lack of deposition by the precursor alone, or a window's upper end, is therefore no sign that it's stable. In the other limit, if its carbon can also become graphite with no barrier, which may be too easy, the precursor alone first goes on depositing at 475 °C in rev-vdW-DF2. At 50 °C in optB88-vdW the cycles don't settle, but swing, and their mean is given. Such swings need the model's uniform layer, and may not be real.", "rev-vdW-DF2": 0.0, "r²SCAN+rVV10": 0.0, "optB88-vdW": 0.0, "RPBE": 0.0}, {"member": "Al(N(CH3)2)3 and then H2", "note": "With shared crowding, 0 K. The model keeps such atoms on top, for another dose to remove, so a real film may be less pure, or that solid. The precursor's carbon has no sink in the model's main runs, so any that stays shuts the face, and limits the growth by assumption. A lack of deposition by the precursor alone, or a window's upper end, is therefore no sign that it's stable. In the other limit, if its carbon can also become graphite with no barrier, which may be too easy, the precursor alone first goes on depositing at 475 °C in rev-vdW-DF2. Such swings need the model's uniform layer, and may not be real. In rev-vdW-DF2 at 375 to 400 °C a dose converts or removes nearly all of the main solid in the one layer within reach, so with a deeper reach it might go on.", "RPBE": 0.0}, {"member": "AlCl3 and then H2", "note": "The precursor's carbon has no sink in the model's main runs, so any that stays shuts the face, and limits the growth by assumption. A lack of deposition by the precursor alone, or a window's upper end, is therefore no sign that it's stable. In the other limit, if its carbon can also become graphite with no barrier, which may be too easy, the precursor alone first goes on depositing at 475 °C in rev-vdW-DF2.", "rev-vdW-DF2": 0.0, "r²SCAN+rVV10": 0.0, "optB88-vdW": 0.0}, {"member": "AlH(CH3)2", "note": "The precursor's carbon has no sink in the model's main runs, so any that stays shuts the face, and limits the growth by assumption. A lack of deposition by the precursor alone, or a window's upper end, is therefore no sign that it's stable. In the other limit, if its carbon can also become graphite with no barrier, which may be too easy, the precursor alone first goes on depositing at 475 °C in rev-vdW-DF2.", "rev-vdW-DF2": 0.0, "r²SCAN+rVV10": 0.0, "optB88-vdW": 0.0, "RPBE": 0.0}, {"member": "AlH3(N(CH3)3)", "note": "The precursor's carbon has no sink in the model's main runs, so any that stays shuts the face, and limits the growth by assumption. A lack of deposition by the precursor alone, or a window's upper end, is therefore no sign that it's stable. In the other limit, if its carbon can also become graphite with no barrier, which may be too easy, the precursor alone first goes on depositing at 475 °C in rev-vdW-DF2.", "rev-vdW-DF2": 0.0, "r²SCAN+rVV10": 0.0, "optB88-vdW": 0.0, "RPBE": 0.0}, {"member": "AlI3 and then H2", "note": "The model keeps such atoms on top, for another dose to remove, so a real film may be less pure, or that solid. The precursor's carbon has no sink in the model's main runs, so any that stays shuts the face, and limits the growth by assumption. A lack of deposition by the precursor alone, or a window's upper end, is therefore no sign that it's stable. In the other limit, if its carbon can also become graphite with no barrier, which may be too easy, the precursor alone first goes on depositing at 475 °C in rev-vdW-DF2.", "r²SCAN+rVV10": 200.0}]}]}